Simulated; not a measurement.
{"material": "I4₁/amd MoB(001) on P4₂/mnm RuIn₃(001)", "family": "metals on semiconductors and insulators", "design": {"substrate": "RuIn3", "film": "MoB", "fit": 1}, "method": "One abrupt interface between two stoichiometric slabs in vacuum, at 0 K, with the film strained to the substrate. Indices are on the axes of each space group's standard setting. Each crystal was relaxed beforehand in r²SCAN+rVV10 in VASP. The learned potential PET-MAD ranked its faces and endings, and with D3 chose the arrangement, and but for magnetic metals and some other magnets set the film's thinning and inner displacements and each slab's far face, which DFT holds as they are. r²SCAN+rVV10 in our DFT code (PAW, 480 eV, dipole correction) relaxed up to 6 Å on each side of the interface, and the same atoms of each slab alone, for up to three pairs of endings. The values are those of the pair with the highest work of separation less the cost of its two cuts, which is the potential's less what the bare slabs gain in DFT. Band edges are those of the unstrained bulk crystals in HSE06, plus any spin–orbit shift from r²SCAN in VASP, lined up by the atoms' potentials in each slab's middle, and followed to the interface along any field there.", "check_against_measurements": {"summary": "The barriers were compared with published measurements on 249 pairs, whatever face was measured and with a pair's two barriers related by its measured gap, and were 0.45 eV off for electrons and 0.53 for holes (root mean square), with the largest misses on wide gaps. Their differences between two substrates under one metal beat predicting none, though for electrons only narrowly without the gaps of over 5 eV, but those between two metals on one substrate didn't: they were 0.44 eV off against 0.38, though 70% of those measured at 0.2 eV or more had the right sign. The works were compared with those of 62 pairs, mostly from liquid drops on ceramics or glass and then raised by 28% (the median by which the solid metals' calculated surface energies exceed their liquids' measured surface tensions), and were 0.76 J/m² too high on average, most of all on nitrides, SiC and diamond, and their differences were worse than predicting none (1.04 against 0.54 J/m²). The dipole is unchecked. Where two metals' barriers were calculated to differ by 0.65 eV or more, the measured difference was typically a third of that, so a ranking of metals is the calculation's, and may not hold in real contacts. The 25 electron barriers that were calculated at 0.6 eV or less, with 1.5 eV or more for holes, were 0.5 eV too low on average. About a fifth of the library was added after this comparison: most of its magnets, ordered alloys and semimetals, every crystal of over 24 atoms, and those with Pr, Nd or a noble gas. Eleven electron barriers with those metals, seven of them Cr's, were then 0.77 eV off, or 0.43 without Cr on BN, which was 2.2 eV too low. Three more were stopped unfinished.", "properties": {"electron barrier": {"bar": "missed, with an error in a change of substrate of 0.63 eV, against a bar of 0.40 and 1.31 for predicting no change", "least_change_taken_as_resolved": "0.65 eV"}, "hole barrier": {"bar": "missed, with an error in a change of substrate of 0.80 eV, against a bar of 0.40 and 1.71 for predicting no change", "least_change_taken_as_resolved": "0.8 eV"}}, "failed": {"a barrier's change between two metals on one substrate": "an error of 0.44 eV, against a bar of 0.40 and 0.38 for predicting no change", "work of separation": "an error in a change of 1.04 J/m², against a bar of 0.45 and 0.54 for predicting no change"}}, "known_limit": "Against measurements of liquid metals on crystals with a gap, this method's works of separation did worse than predicting no change. They are those of ideal, clean faces, and can be many times the measured ones, above all on diamond, SiC and nitrides.", "warnings": ["Nothing tests how far the two crystals would react in time, or whether this interface could be grown. Other faces, endings or oxygen contents can give very different values."], "caution": "Some of these results are doubtful; see the notes after them.", "substrate": {"formula": "RuIn3", "space_group": "P4_2/mnm", "lattice_lengths_A": [7.008, 7.008, 7.279], "face": "(001)", "cells_in_the_ending": 1, "outer_planes_before_relaxing": "In₂, Ru₂In₂ at 1.9 Å (the cut goes through a plane of In₄, and leaves it partly filled, with In₂)", "on_the_relaxed_bare_face": "each element's outermost atom lies at a depth of 0.0 Å for In and 1.5 Å for Ru", "hse06_gap_eV": 0.56, "r2scan_rvv10_gap_without_spin_orbit_coupling_eV": 0.38, "spin_orbit_coupling_included": true, "bare_ionisation_energy_eV": 4.29, "bare_electron_affinity_eV": 3.73}, "film": {"formula": "MoB", "space_group": "I4_1/amd", "lattice_lengths_A": [3.115, 3.115, 16.951], "face": "(001)", "cells_in_the_ending": 1, "outer_planes_before_relaxing": "B, Mo at 0.7 Å, Mo at 2.5 Å", "on_the_relaxed_bare_face": "each element's outermost atom lies at a depth of 0.0 Å for B and 0.4 Å for Mo", "note": "The lattice lengths are the unstrained crystal's, and the bare levels the strained film's.", "bare_work_function_eV": 4.68}, "fit": "5 cells of MoB(001) on 1 of RuIn₃(001), with [120] along [100], in 49.1 Å² and 116 atoms; the film is strained by +0.6% and +0.6% in the plane and −0.3% along its normal", "values": {"electron_barrier_eV": 0.22, "hole_barrier_eV": 0.34, "work_of_separation_J_per_m2": 2.22, "shortest_distance_across_A": 2.16, "interface_dipole_eV": 0.73}, "standard_errors": {}, "definitions": {"electron_barrier_eV": "The substrate's conduction edge less the Fermi level.", "hole_barrier_eV": "The Fermi level less the substrate's valence edge.", "work_of_separation_J_per_m2": "The energy to part the interface into two relaxed slabs, with the film still strained.", "shortest_distance_across_A": "The shortest distance between an atom of the substrate and one of the film.", "interface_dipole_eV": "How far joining raises the film's levels against the substrate's, from where a common vacuum level puts them."}, "search": ["the learned potential PET-MAD, with D3's dispersion, relaxed 48 placings of 2 pairs of endings, and has a work of separation of 2.29 J/m² for this one", "RuIn₃ ends, before relaxing and in one cell of its face, in In₂, Ru₂In₂ at 1.9 Å (the cut goes through a plane of In₄, and leaves it partly filled, with In₂)", "MoB ends, before relaxing and in one cell of its face, in B, Mo at 0.7 Å, Mo at 2.5 Å"], "other_endings": ["in the same DFT with RuIn₃ ending in another arrangement of the same planes, which ranks 0.47 J/m² behind: electron barrier 0.17 eV, hole barrier 0.39 eV, dipole +0.62 eV and work of separation 1.92 J/m², with a bare ionisation energy of 4.46 eV for RuIn₃ and B–Ru nearest across (its joined cell's furthest atom, of In, moved 1.17 Å; less sure, for a field in a slab and states deep in a bare slab's gap)"], "bonding": "shortest distance across 2.16 Å (B–Ru, the film's atom first); contacts within 1.17 times their covalent radii and 0.7 Å of both atoms' shortest: B–Ru 4.1 per nm² at 2.16–2.17 Å, B–In 8.1 per nm² at 2.32–2.56 Å, Mo–In 12.2 per nm² at 2.81–3.30 Å", "structure": {"cell_A": [[7.008, 0.0, 0.0], [0.0, 7.008, 0.0], [0.0, 0.0, 50.4]], "symbols": "In In Ru Ru In In In In In In Ru Ru In In In In In In Ru Ru In In In In In In Ru Ru In In In In In In Ru Ru In In In In In In Ru Ru In In In In In In Ru Ru In In In In B Mo Mo B B Mo Mo B B Mo Mo B B Mo Mo B B Mo Mo B B Mo Mo B B Mo Mo B B Mo Mo B B Mo Mo B B Mo Mo B B Mo Mo B B Mo Mo B B Mo Mo B B Mo Mo B B Mo Mo B", "substrate_atoms": 56, "positions_from_the_learned_potential_A": [[4.77, 3.87, 6.94], [6.02, 1.07, 6.77], [5.84, 5.87, 8.31], [1.04, 1.08, 8.48], [0.53, 3.64, 8.09], [3.39, 6.98, 8.08], [1.09, 5.91, 10.01], [5.87, 1.13, 10.02], [4.59, 4.58, 10.21], [2.46, 2.39, 10.21], [4.6, 2.41, 11.95], [2.41, 4.6, 11.95], [0.01, 3.51, 11.89], [3.51, 7.0, 11.91], [2.42, 2.42, 13.64], [4.59, 4.59, 13.64], [5.92, 1.09, 13.83], [1.09, 5.92, 13.83], [5.92, 5.92, 15.56], [1.09, 1.09, 15.56], [0.0, 3.5, 15.56], [3.5, 0.0, 15.56], [1.09, 5.92, 17.28], [5.92, 1.09, 17.28], [4.59, 4.59, 17.47], [2.42, 2.42, 17.47], [4.6, 2.41, 19.2], [2.41, 4.6, 19.2], [0.0, 3.5, 19.2], [3.5, 0.0, 19.2], [2.42, 2.42, 20.92], [4.59, 4.59, 20.92], [5.92, 1.09, 21.11], [1.09, 5.92, 21.11], [5.92, 5.92, 22.83], [1.09, 1.09, 22.83], [0.0, 3.5, 22.83], [3.5, 0.0, 22.83], [1.09, 5.92, 24.56], [5.92, 1.09, 24.56], [4.59, 4.59, 24.75], [2.42, 2.42, 24.75], [4.6, 2.41, 26.42], [2.42, 4.59, 26.44], [6.97, 3.61, 26.48], [3.53, 6.97, 26.53], [2.28, 2.29, 27.99], [4.58, 4.49, 28.34], [6.17, 0.95, 28.0], [1.1, 5.86, 28.45], [5.9, 5.92, 30.37], [1.07, 1.03, 30.29], [0.29, 3.73, 30.31], [3.26, 6.43, 30.44], [5.46, 1.52, 30.62], [3.06, 2.94, 30.64], [4.52, 2.22, 43.63], [3.82, 4.32, 43.3], [4.52, 2.22, 41.41], [3.82, 4.32, 40.78], [5.22, 3.62, 39.71], [4.52, 5.72, 39.01], [5.23, 3.63, 37.23], [4.54, 5.71, 36.54], [6.63, 2.91, 35.49], [5.95, 5.03, 34.77], [6.63, 2.88, 33.0], [5.89, 5.02, 32.32], [5.92, 5.02, 43.63], [5.22, 0.12, 43.3], [5.92, 5.03, 41.41], [5.22, 0.12, 40.78], [6.62, 6.43, 39.71], [5.92, 1.52, 39.01], [6.62, 6.42, 37.23], [5.93, 1.51, 36.54], [1.01, 5.72, 35.52], [0.31, 0.79, 34.78], [0.98, 5.75, 32.78], [0.3, 0.81, 32.34], [1.72, 3.62, 43.63], [1.02, 5.72, 43.3], [1.72, 3.62, 41.41], [1.02, 5.73, 40.78], [2.42, 5.03, 39.71], [1.72, 0.12, 39.01], [2.42, 5.02, 37.25], [1.7, 0.12, 36.55], [3.83, 4.33, 35.5], [3.1, 6.42, 34.89], [3.82, 4.36, 32.96], [3.08, 6.44, 32.74], [3.12, 6.42, 43.63], [2.42, 1.52, 43.3], [3.12, 6.43, 41.41], [2.42, 1.52, 40.78], [3.82, 0.82, 39.71], [3.12, 2.92, 39.01], [3.82, 0.82, 37.25], [3.12, 2.93, 36.55], [5.22, 0.11, 35.5], [4.52, 2.23, 34.86], [5.19, 0.08, 33.03], [4.49, 2.21, 32.65], [0.32, 0.82, 43.63], [6.63, 2.92, 43.3], [0.32, 0.82, 41.41], [6.62, 2.92, 40.78], [1.02, 2.22, 39.71], [0.32, 4.32, 39.01], [1.01, 2.22, 37.23], [0.31, 4.32, 36.53], [2.41, 1.53, 35.51], [1.73, 3.64, 34.84], [2.37, 1.5, 33.02], [1.7, 3.64, 32.62]], "relaxed_positions_A": [[4.77, 3.87, 6.94], [6.02, 1.07, 6.77], [5.84, 5.87, 8.31], [1.04, 1.08, 8.48], [0.53, 3.64, 8.09], [3.39, 6.98, 8.08], [1.09, 5.91, 10.01], [5.87, 1.13, 10.02], [4.59, 4.58, 10.21], [2.46, 2.39, 10.21], [4.6, 2.41, 11.95], [2.41, 4.6, 11.95], [0.01, 3.51, 11.89], [3.51, 7.0, 11.91], [2.42, 2.42, 13.64], [4.59, 4.59, 13.64], [5.92, 1.09, 13.83], [1.09, 5.92, 13.83], [5.92, 5.92, 15.56], [1.09, 1.09, 15.56], [0.0, 3.5, 15.56], [3.5, 0.0, 15.56], [1.09, 5.92, 17.28], [5.92, 1.09, 17.28], [4.59, 4.59, 17.47], [2.42, 2.42, 17.47], [4.6, 2.41, 19.2], [2.41, 4.6, 19.2], [0.0, 3.5, 19.2], [3.5, 0.0, 19.2], [2.42, 2.42, 20.92], [4.59, 4.59, 20.92], [5.92, 1.09, 21.11], [1.09, 5.92, 21.11], [5.92, 5.92, 22.83], [1.09, 1.09, 22.83], [0.0, 3.5, 22.83], [3.5, 0.0, 22.83], [1.09, 5.92, 24.56], [5.92, 1.09, 24.56], [4.59, 4.59, 24.75], [2.42, 2.42, 24.75], [4.58, 2.41, 26.45], [2.42, 4.56, 26.48], [6.96, 3.59, 26.48], [3.48, 6.96, 26.47], [2.24, 2.23, 28.0], [4.61, 4.51, 28.32], [6.09, 0.78, 27.95], [1.15, 5.91, 28.48], [5.92, 5.92, 30.42], [1.13, 1.03, 30.43], [0.31, 3.73, 30.28], [3.29, 6.42, 30.44], [5.49, 1.54, 30.55], [3.11, 2.97, 30.61], [4.54, 2.22, 43.63], [3.84, 4.33, 43.3], [4.54, 2.23, 41.41], [3.84, 4.33, 40.78], [5.24, 3.63, 39.71], [4.54, 5.73, 39.02], [5.25, 3.63, 37.24], [4.55, 5.72, 36.54], [6.65, 2.92, 35.48], [5.96, 5.04, 34.79], [6.65, 2.9, 32.96], [5.92, 5.04, 32.39], [5.94, 5.03, 43.63], [5.24, 0.12, 43.3], [5.94, 5.03, 41.41], [5.24, 0.13, 40.78], [6.64, 6.43, 39.71], [5.94, 1.53, 39.02], [6.64, 6.43, 37.24], [5.94, 1.52, 36.53], [1.03, 5.73, 35.5], [0.33, 0.81, 34.8], [1.02, 5.76, 32.79], [0.34, 0.82, 32.43], [1.74, 3.62, 43.63], [1.04, 5.73, 43.3], [1.74, 3.63, 41.41], [1.03, 5.73, 40.78], [2.43, 5.03, 39.71], [1.73, 0.12, 39.02], [2.43, 5.03, 37.26], [1.72, 0.13, 36.55], [3.85, 4.34, 35.49], [3.13, 6.43, 34.89], [3.84, 4.37, 32.94], [3.12, 6.44, 32.75], [3.14, 6.43, 43.63], [2.44, 1.52, 43.3], [3.14, 6.43, 41.41], [2.44, 1.53, 40.78], [3.84, 0.83, 39.71], [3.14, 2.93, 39.02], [3.84, 0.83, 37.26], [3.14, 2.93, 36.55], [5.23, 0.12, 35.5], [4.54, 2.24, 34.85], [5.22, 0.1, 33.02], [4.52, 2.22, 32.61], [0.34, 0.82, 43.63], [6.64, 2.92, 43.3], [0.33, 0.83, 41.41], [6.64, 2.93, 40.78], [1.03, 2.23, 39.71], [0.33, 4.33, 39.02], [1.03, 2.22, 37.24], [0.33, 4.34, 36.53], [2.44, 1.54, 35.5], [1.73, 3.65, 34.85], [2.41, 1.53, 33.02], [1.71, 3.64, 32.61]], "largest_force_eV_per_A": 0.066}, "notes_on_the_results": {"warnings": ["The slab of RuIn₃ carries a field, by which its levels are put 0.16 eV lower at the interface than in its middle. The values are less sure for that.", "Alone, the slab of RuIn₃ has states deep in its gap, as a face that isn't fully reconstructed does. Its bare levels, the dipole and the work may therefore be far from a real surface's, and so may the line-up where the crystals hardly bond.", "The joined cell has rearranged, moving an atom of In in RuIn₃ by 1.7 Å, and another search could end elsewhere."]}, "run_times": ["structure search with the learned potential PET-MAD and D3 (116 atoms): 247 s on 16 vCPUs (AMD EPYC).", "r²SCAN+rVV10 potentials and edges of a bulk crystal in our DFT code (16 atoms): 7 s on 16 vCPUs (AMD EPYC).", "HSE06 band edges of a bulk crystal in our DFT code (16 atoms): 5 s on 60 vCPUs (AMD EPYC).", "r²SCAN+rVV10 relaxation of a slab in our DFT code, 5 runs (56 to 116 atoms): 69 to 156 s each on 16 vCPUs (AMD EPYC, Intel Xeon).", "r²SCAN+rVV10 single point of a slab in our DFT code, 2 runs (116 atoms): 233 to 302 s each on 60 vCPUs (Intel Xeon).", "r²SCAN+rVV10 single point of a slab in our DFT code, 3 runs (56 to 60 atoms): 59 to 159 s each on 16 vCPUs (AMD EPYC)."]}